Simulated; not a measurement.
{"series": "P in place of Al at the dislocations of Al", "what_changes": "the dislocation", "about": "These values are gathered from the members' own records, and the series may have further members that aren't given here. A pair of members is compared in the methods that have both. The methods disagree on it if two put it in opposite orders, each by more than any stated margin, and it's otherwise too close to tell if one is within that margin. Signs are counted likewise. A percentage is null where the mean size is within the margin. Agreement between methods doesn't show that they're right.", "quantities": [{"quantity": "the binding energy at the best place found, in eV (positive for attraction)", "methods_and_checks": ["Plane-wave PAW DFT, on periodic arrays of dislocations 1 to 4 nm apart. PBEsol relaxed the structures, or RPBE those of Fe, Co and Ni, and the other methods are single points. This kind of calculation narrowly missed its check against measurements. r²SCAN gave 9 of 13 bindings within a factor of 1.5 (median error 18%), while H in Al, N in Fe, O in Ta and Ag in Al were 36 to 70% too weak. Differences between like cases had 13 of 16 signs right, but a median error of 53%, where 50% was allowed. That covers only the hosts Al, Fe, Ni, Cu, Ag, Ta and W."], "members": [{"member": "1/2⟨110⟩ 60° dislocation", "PBEsol": 0.27, "r²SCAN": 0.41, "RPBE": 0.34}, {"member": "1/2⟨110⟩ edge dislocation", "PBEsol": 0.26, "r²SCAN": 0.43, "RPBE": 0.36}], "agreement": {"margin": 0.03, "all methods": {"on_each_member's_sign": {"agree": 2, "disagree": 0}, "on_each_pair's_order": {"agree": 0, "disagree": 0, "too_close_to_tell": 1}}, "r²SCAN against PBEsol": {"on_each_member's_sign": {"agree": 2, "disagree": 0}, "on_each_pair's_order": {"agree": 0, "disagree": 0, "too_close_to_tell": 1}, "mean_difference": 0.155, "mean_absolute_difference_as_percent_of_the_mean_size": 58.5, "mean_absolute_difference_in_changes_between_members_as_percent_of_their_mean_size": null}, "RPBE against PBEsol": {"on_each_member's_sign": {"agree": 2, "disagree": 0}, "on_each_pair's_order": {"agree": 0, "disagree": 0, "too_close_to_tell": 1}, "mean_difference": 0.085, "mean_absolute_difference_as_percent_of_the_mean_size": 32.1, "mean_absolute_difference_in_changes_between_members_as_percent_of_their_mean_size": null}}}]}